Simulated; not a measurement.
{"formula": "CaY3Ag4", "space_group": "P4/mmm", "property": "Bader charges", "method": {"name": "r²SCAN, with Bader's analysis of the density", "program": "our DFT code", "known_error": "In our tests on over 100 crystals, our DFT code's and VASP's mean charges of an element differed by 0.01 e in the median, and by about 0.3 e at most, in perchlorates, where our DFT code's match a calculation with all the electrons."}, "notes": ["Sites are numbered by element in the order of the structure's list, and are given only where an element's atoms differ by 0.05 e or more.", "A Bader charge is not an oxidation state: in a salt it's usually smaller, and in an alloy it also counts how the atoms share the space.", "Our own script averages the atoms' charges, and gives any maximum of the density on a bond between two like atoms of a non-metal or metalloid to those atoms.", "Electrons between the atoms, as in an electride, count as an atom's unless the density has a maximum there."], "caution": "The crystal's structure or ground state is in some doubt; see the notes after the results.", "values": {"mean_charges_e": {"Ca": 1.33, "Y": 1.6, "Ag": -1.53}, "charges_of_unlike_sites_e": {"Ag1": -1.48, "Ag2": -1.57}, "mean_basin_volumes_Å3": {"Ca": 15.4, "Y": 17.2, "Ag": 31.6}}, "structure": {"cell": {"a": 3.633, "c": 14.639}, "sites": [["Ca", "1a", 0, 0, 0], ["Y", "1b", 0, 0, 0.5], ["Y", "2g", 0, 0, 0.2525], ["Ag", "2h", 0.5, 0.5, 0.1355], ["Ag", "2h", 0.5, 0.5, 0.3761]], "relaxed_in": "r²SCAN", "starting_structure": "a guess, made by putting other elements into another crystal's structure, and relaxing or resizing it with learned potentials"}, "ground_state": {"method": "r²SCAN", "program": "our DFT code", "energy_above_hull_meV_per_atom": 7, "magnetic_order": "none"}, "notes_on_the_results": {"notes": ["The remaining notes are on the crystal's structure and ground state.", "Learned potentials relaxed some other structures of this formula and put them higher, and DFT didn't calculate them, so one may still be lower."]}, "run_times": {"this_property": ["Our DFT code, r²SCAN single point with Bader charges (8 atoms, 484 k-points): 19 s on 4 vCPUs (AMD EPYC)."]}}